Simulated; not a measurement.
{"series": "Adsorption of the hydrogen halides on fluorinated rutile TiO₂(110), with 5.2 terminal F and 5.2 bridging F per nm²", "what_changes": "the halogen", "about": "These values are gathered from the members' own records, and the series may have further members that aren't given here. A pair of members is compared in the methods that have both. The methods disagree on it if two put it in opposite orders, each by more than any stated margin, and it's otherwise too close to tell if one is within that margin. Signs are counted likewise. A percentage is null where the mean size is within the margin. Agreement between methods doesn't show that they're right.", "quantities": [{"quantity": "adsorption energy, in eV", "methods_and_checks": ["Plane-wave PAW DFT, with one adsorbate in a periodic slab's cell. A learned potential proposed the poses, r²SCAN+rVV10 relaxed the best, and the other functionals took its lowest structure, which they relaxed again on metals and left as it was elsewhere, so another form may be lower in them. Each value is for the lowest structure found in which the adsorbate stays whole, counted from the clean slab and the free adsorbate, and is negative for binding. A member that reacted in every start, or in effect in its lowest structure, is missing. Reactions weren't searched for and no barrier was calculated, so a member with no remark on a lower product may be only metastable too. Members can also differ in their cell, as each one's coverage shows, and unlike surfaces in their slab's thickness and in how fully they're ended."], "members": [{"member": "HF", "note": "0.9 per nm²; hydrogen-bonded; counted from a metastable form of the clean slab; its class is unchecked against measurements", "r²SCAN+rVV10": -0.3, "rev-vdW-DF2": -0.2, "RPBE-D3": -0.17, "HSE06-D3": -0.24, "ωB97M-V": -0.25}, {"member": "HCl", "note": "0.9 per nm²; hydrogen-bonded; counted from a metastable form of the clean slab; its class is unchecked against measurements", "r²SCAN+rVV10": -0.22, "rev-vdW-DF2": -0.17, "RPBE-D3": -0.2, "HSE06-D3": -0.25, "ωB97M-V": -0.21}, {"member": "HBr", "note": "0.9 per nm²; hydrogen-bonded; counted from a metastable form of the clean slab; its class is unchecked against measurements", "r²SCAN+rVV10": -0.22, "rev-vdW-DF2": -0.17, "RPBE-D3": -0.21, "HSE06-D3": -0.28, "ωB97M-V": -0.21}], "agreement": {"margin": 0.05, "all methods": {"on_each_member's_sign": {"agree": 3, "disagree": 0}, "on_each_pair's_order": {"agree": 0, "disagree": 0, "too_close_to_tell": 3}}, "rev-vdW-DF2 against r²SCAN+rVV10": {"on_each_member's_sign": {"agree": 3, "disagree": 0}, "on_each_pair's_order": {"agree": 0, "disagree": 0, "too_close_to_tell": 3}, "mean_difference": 0.0667, "mean_absolute_difference_as_percent_of_the_mean_size": 27.0, "mean_absolute_difference_in_changes_between_members_as_percent_of_their_mean_size": 62.5}, "RPBE-D3 against r²SCAN+rVV10": {"on_each_member's_sign": {"agree": 3, "disagree": 0}, "on_each_pair's_order": {"agree": 0, "disagree": 0, "too_close_to_tell": 3}, "mean_difference": 0.0533, "mean_absolute_difference_as_percent_of_the_mean_size": 21.6, "mean_absolute_difference_in_changes_between_members_as_percent_of_their_mean_size": 150.0}, "HSE06-D3 against r²SCAN+rVV10": {"on_each_member's_sign": {"agree": 3, "disagree": 0}, "on_each_pair's_order": {"agree": 0, "disagree": 0, "too_close_to_tell": 3}, "mean_difference": -0.01, "mean_absolute_difference_as_percent_of_the_mean_size": 20.3, "mean_absolute_difference_in_changes_between_members_as_percent_of_their_mean_size": 150.0}, "ωB97M-V against r²SCAN+rVV10": {"on_each_member's_sign": {"agree": 3, "disagree": 0}, "on_each_pair's_order": {"agree": 0, "disagree": 0, "too_close_to_tell": 3}, "mean_difference": 0.0233, "mean_absolute_difference_as_percent_of_the_mean_size": 9.5, "mean_absolute_difference_in_changes_between_members_as_percent_of_their_mean_size": 50.0}}}]}